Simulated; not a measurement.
{"formula": "RaAgTeF", "space_group": "P4/nmm", "property": "electric field gradients and quadrupole couplings", "method": {"name": "r²SCAN+rVV10", "program": "dft", "known_error": "In our tests on 74 crystals, 83 quadrupole couplings of various elements lay typically 10% from the measured ones, and within 25% four times in five, though small ones can be far off."}, "notes": ["The gradients are for atoms at rest. Vzz is the tensor's principal value of largest size.", "Spin–orbit coupling is left out, which can move the gradients at and beside Te. In our tests it moved some heavy elements' by next to nothing, and Bi's in Bi₂Se₃ by over half.", "We haven't compared a gradient at Ra with measurement, so the known error doesn't cover it.", "The remaining notes are on the crystal's structure and ground state.", "Nearly all the compounds of Ra from which the hull is built are copies of like elements' compounds, so a missing competing phase is likelier than usual.", "r²SCAN+rVV10 puts Cu's and Ag's filled d levels too high, so such a compound's gap is typically 0.6 to 1.1 eV too narrow, and can close.", "With spin–orbit coupling a gap in r²SCAN+rVV10 is usually too narrow, so it needn't be nearer the real one than the gap without."], "values": {"sites": {"Ag": {"Vzz_1e21_V_per_m2": -0.55, "asymmetry": 0.0, "Vzz_axis": "along c"}, "Ra": {"Vzz_1e21_V_per_m2": 12.7, "asymmetry": 0.0}, "Te": {"Vzz_1e21_V_per_m2": 3.94, "asymmetry": 0.0}, "F": {"Vzz_1e21_V_per_m2": -0.33, "asymmetry": 0.0}}}, "structure": {"origin_choice": 2, "cell": {"a": 4.636, "c": 9.615}, "sites": [["Ag", "2a", 0.75, 0.25, 0], ["Ra", "2c", 0.25, 0.25, 0.3491], ["Te", "2c", 0.25, 0.25, 0.8204], ["F", "2b", 0.75, 0.25, 0.5]], "relaxed_in": "r²SCAN+rVV10", "starting_structure": "a guess, made by putting other elements into another crystal's structure, with its cell estimated from like compounds, by learned potentials and a fit to DFT's volumes"}, "ground_state": {"method": "r²SCAN+rVV10", "program": "dft", "energy_above_hull_meV_per_atom": 0, "magnetic_order": "none"}, "notes_on_the_results": {"notes": ["By Löwdin's projections, Ag's d orbitals hold 9.90 electrons, and dxy + dx²−y² − (dxz + dyz)/2 − dz² is +0.01, with z along the axis of Vzz. These counts move charge from anions to cations, so they compare only between sites with like neighbours, and to about 0.03 electron. A positive imbalance makes Vzz more positive, but uneven p orbitals, which aren't counted, often outweigh it."]}, "run_times": {"this_property": ["r²SCAN+rVV10 single point with electric field gradients (8 atoms, 192 k-points): 17 s on 4 vCPUs (AMD EPYC).", "r²SCAN+rVV10 single point (8 atoms, 192 k-points): 22 s on 4 vCPUs (AMD EPYC).", "Together these used 2.6 vCPU-minutes."]}}